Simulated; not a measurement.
{"material": "P6₃/mmc Er(10-11) on C2/c ZnSiO₃(110)", "family": "metals on semiconductors and insulators", "design": {"substrate": "ZnSiO3", "film": "Er", "fit": 1}, "method": "One abrupt interface between two stoichiometric slabs in vacuum, at 0 K, with the film strained to the substrate. Indices are on the axes of each space group's standard setting. Each crystal was relaxed beforehand in r²SCAN+rVV10 in VASP. The learned potential PET-MAD ranked its faces and endings, and with D3 chose the arrangement, and but for magnetic metals and some other magnets set the film's thinning and inner displacements and each slab's far face, which DFT holds as they are. r²SCAN+rVV10 in our DFT code (PAW, 480 eV, dipole correction) relaxed up to 6 Å on each side of the interface, and the same atoms of each slab alone, for up to three pairs of endings. The values are those of the pair with the highest work of separation less the cost of its two cuts, which is the potential's less what the bare slabs gain in DFT. Band edges are those of the unstrained bulk crystals in HSE06, plus any spin–orbit shift from r²SCAN in VASP, lined up by the atoms' potentials in each slab's middle, and followed to the interface along any field there.", "check_against_measurements": {"summary": "The barriers were compared with published measurements on 249 pairs, whatever face was measured and with a pair's two barriers related by its measured gap, and were 0.45 eV off for electrons and 0.53 for holes (root mean square), with the largest misses on wide gaps. Their differences between two substrates under one metal beat predicting none, though for electrons only narrowly without the gaps of over 5 eV, but those between two metals on one substrate didn't: they were 0.44 eV off against 0.38, though 70% of those measured at 0.2 eV or more had the right sign. The works were compared with those of 62 pairs, mostly from liquid drops on ceramics or glass and then raised by 28% (the median by which the solid metals' calculated surface energies exceed their liquids' measured surface tensions), and were 0.76 J/m² too high on average, most of all on nitrides, SiC and diamond, and their differences were worse than predicting none (1.04 against 0.54 J/m²). The dipole is unchecked. Where two metals' barriers were calculated to differ by 0.65 eV or more, the measured difference was typically a third of that, so a ranking of metals is the calculation's, and may not hold in real contacts. The 25 electron barriers that were calculated at 0.6 eV or less, with 1.5 eV or more for holes, were 0.5 eV too low on average. About a fifth of the library was added after this comparison: most of its magnets, ordered alloys and semimetals, every crystal of over 24 atoms, and those with Pr, Nd or a noble gas. Eleven electron barriers with those metals, seven of them Cr's, were then 0.77 eV off, or 0.43 without Cr on BN, which was 2.2 eV too low. Three more were stopped unfinished.", "properties": {"electron barrier": {"bar": "missed, with an error in a change of substrate of 0.63 eV, against a bar of 0.40 and 1.31 for predicting no change", "least_change_taken_as_resolved": "0.65 eV"}, "hole barrier": {"bar": "missed, with an error in a change of substrate of 0.80 eV, against a bar of 0.40 and 1.71 for predicting no change", "least_change_taken_as_resolved": "0.8 eV"}}, "failed": {"a barrier's change between two metals on one substrate": "an error of 0.44 eV, against a bar of 0.40 and 0.38 for predicting no change", "work of separation": "an error in a change of 1.04 J/m², against a bar of 0.45 and 0.54 for predicting no change"}}, "known_limit": "Against measurements of liquid metals on crystals with a gap, this method's works of separation did worse than predicting no change. They are those of ideal, clean faces, and can be many times the measured ones, above all on diamond, SiC and nitrides. Where our DFT code holds a lanthanide's 4f shell in the core, it uses pslibrary's PAW files with an added f projector. That projector was set by agreement with VASP, so a repeat in VASP isn't wholly independent.", "warnings": ["The 4f electrons of Er are held in the core, as for a trivalent atom, by pslibrary's PAW files with an added f projector that was set by agreement with VASP.", "Nothing tests how far the two crystals would react in time, or whether this interface could be grown. Other faces, endings or oxygen contents can give very different values."], "caution": "Some of these results are doubtful; see the notes after them.", "substrate": {"formula": "ZnSiO3", "space_group": "C2/c", "lattice_lengths_A": [9.714, 9.108, 5.284], "face": "(110)", "cells_in_the_ending": 1, "outer_planes_before_relaxing": "O, ZnO at 0.5 Å, ZnSiO at 1.2 Å, O at 1.9 Å", "on_the_relaxed_bare_face": "each element's outermost atom lies at a depth of 0.0 Å for O, 0.6 Å for Zn and 1.0 Å for Si", "hse06_gap_eV": 5.55, "r2scan_rvv10_gap_without_spin_orbit_coupling_eV": 4.15, "spin_orbit_coupling_included": true, "bare_ionisation_energy_eV": 9.29, "bare_electron_affinity_eV": 3.74}, "film": {"formula": "Er", "space_group": "P6_3/mmc", "lattice_lengths_A": [3.568, 3.568, 5.516], "face": "(10-11)", "cells_in_the_ending": 1, "outer_planes_before_relaxing": "Er, Er at 0.4 Å, Er at 2.7 Å", "note": "The lattice lengths are the unstrained crystal's, and the bare levels the strained film's.", "bare_work_function_eV": 3.3}, "fit": "3 cells of Er(10-11) on 2 of ZnSiO₃(110), with [2-1-1-3] along [1-10], in 67.9 Å² and 150 atoms; the film is strained by +1.6% and −1.3% in the plane and −0.1% along its normal", "values": {"electron_barrier_eV": 0.58, "hole_barrier_eV": 4.97, "work_of_separation_J_per_m2": 3.0, "shortest_distance_across_A": 2.18, "interface_dipole_eV": -1.02}, "standard_errors": {}, "definitions": {"electron_barrier_eV": "The substrate's conduction edge less the Fermi level.", "hole_barrier_eV": "The Fermi level less the substrate's valence edge.", "work_of_separation_J_per_m2": "The energy to part the interface into two relaxed slabs, with the film still strained.", "shortest_distance_across_A": "The shortest distance between an atom of the substrate and one of the film.", "interface_dipole_eV": "How far joining raises the film's levels against the substrate's, from where a common vacuum level puts them."}, "search": ["the learned potential PET-MAD, with D3's dispersion, relaxed 32 placings, and has a work of separation of 2.80 J/m² for this one", "ZnSiO₃ ends, before relaxing and in one cell of its face, in O, ZnO at 0.5 Å, ZnSiO at 1.2 Å, O at 1.9 Å", "Er ends, before relaxing and in one cell of its face, in Er, Er at 0.4 Å, Er at 2.7 Å", "the potential has no spin, and was given Y in place of Er"], "other_endings": [], "bonding": "shortest distance across 2.18 Å (Er–O, the film's atom first); contacts within 1.17 times their covalent radii and 0.7 Å of both atoms' shortest: Er–O 14.7 per nm² at 2.18–2.50 Å, Er–Zn 7.4 per nm² at 2.82–3.02 Å", "structure": {"cell_A": [[-1.743, 6.426, 0.0], [-10.567, 0.0, 0.0], [0.0, 0.0, 46.08]], "symbols": "O Zn O O Si Zn O O O Si Si O O O Zn Si O O Zn O O Zn O O Si Zn O O O Si Si O O O Zn Si O O Zn O O Zn O O Si Zn O O O Si Si O O O Zn Si O O Zn O O Zn O O Si Zn O O O Si Si O O O Zn Si O O Zn O O Zn O O Si Zn O O O Si Si O O O Zn Si O O Zn O O Zn O O Si Zn O O O Si Si O O O Zn Si O O Zn O Er Er Er Er Er Er Er Er Er Er Er Er Er Er Er Er Er Er Er Er Er Er Er Er Er Er Er Er Er Er", "substrate_atoms": 120, "positions_from_the_learned_potential_A": [[-4.95, 5.27, 7.11], [-3.86, 0.52, 7.76], [-4.87, 2.44, 7.62], [-2.0, 6.35, 8.54], [-4.85, 4.02, 8.09], [-0.99, 1.72, 8.79], [-3.57, 4.19, 9.11], [-2.75, 1.09, 9.32], [-6.23, 3.98, 9.09], [-2.2, 5.01, 9.4], [-3.2, 1.4, 10.84], [-4.73, 2.02, 10.82], [-2.31, 5.38, 10.97], [-2.07, 2.47, 11.36], [-3.91, 4.83, 11.81], [-5.84, 2.44, 11.97], [-3.17, 0.18, 11.92], [-5.47, 3.92, 12.48], [-6.55, 5.7, 12.68], [-0.5, 1.28, 13.1], [-2.93, 5.03, 13.6], [-2.16, 0.61, 14.02], [-3.25, 2.39, 14.23], [-5.57, 6.12, 14.69], [-2.94, 3.88, 14.76], [-4.81, 1.47, 14.87], [-1.47, 3.9, 15.47], [-1.08, 0.83, 15.79], [-4.11, 4.26, 15.83], [-5.58, 4.98, 15.85], [-1.39, 1.36, 17.28], [-2.86, 2.08, 17.3], [-5.89, 5.51, 17.34], [-5.5, 2.44, 17.66], [-2.16, 4.87, 18.26], [-4.03, 2.46, 18.37], [-1.4, 0.21, 18.44], [-3.72, 3.95, 18.9], [-4.81, 5.73, 19.11], [-4.04, 1.31, 19.53], [-6.47, 5.06, 20.03], [-0.42, 0.64, 20.45], [-1.41, 2.44, 20.83], [-3.82, 6.19, 21.14], [-1.13, 3.98, 21.26], [-3.05, 1.54, 21.25], [-4.89, 3.82, 21.69], [-4.62, 0.82, 22.2], [-2.32, 4.4, 22.31], [-3.83, 4.97, 22.22], [-4.78, 1.54, 23.62], [-0.83, 2.39, 24.13], [-4.46, 5.4, 23.65], [-3.48, 2.5, 23.81], [-6.44, 5.24, 23.76], [-2.23, 2.74, 24.83], [-4.78, 0.47, 24.83], [-2.26, 4.24, 25.39], [-4.14, 5.17, 25.59], [-2.55, 1.88, 26.22], [-10.23, 5.27, 7.11], [-9.14, 0.52, 7.76], [-10.16, 2.44, 7.62], [-7.29, 6.35, 8.54], [-10.14, 4.02, 8.09], [-6.28, 1.72, 8.79], [-8.86, 4.19, 9.11], [-8.03, 1.09, 9.32], [-11.51, 3.98, 9.09], [-7.48, 5.01, 9.4], [-8.48, 1.4, 10.84], [-10.01, 2.02, 10.82], [-7.59, 5.38, 10.97], [-7.35, 2.47, 11.36], [-9.19, 4.83, 11.81], [-11.12, 2.44, 11.97], [-8.46, 0.18, 11.92], [-10.75, 3.92, 12.48], [-11.83, 5.7, 12.68], [-5.78, 1.28, 13.1], [-8.22, 5.03, 13.6], [-7.45, 0.61, 14.02], [-8.53, 2.39, 14.23], [-10.86, 6.12, 14.69], [-8.22, 3.88, 14.76], [-10.09, 1.47, 14.87], [-6.75, 3.9, 15.47], [-6.37, 0.83, 15.79], [-9.4, 4.26, 15.83], [-10.86, 4.98, 15.85], [-6.68, 1.36, 17.28], [-8.14, 2.08, 17.3], [-11.17, 5.51, 17.34], [-10.78, 2.44, 17.66], [-7.45, 4.87, 18.26], [-9.32, 2.46, 18.37], [-6.68, 0.21, 18.44], [-9.01, 3.95, 18.9], [-10.09, 5.73, 19.11], [-9.32, 1.31, 19.53], [-11.76, 5.06, 20.03], [-5.71, 0.64, 20.45], [-6.85, 2.38, 20.69], [-9.11, 6.18, 21.1], [-6.42, 3.86, 21.1], [-8.42, 1.47, 21.36], [-10.23, 4.02, 22.0], [-9.82, 0.93, 22.56], [-7.51, 4.36, 22.28], [-9.05, 5.11, 22.31], [-10.06, 1.44, 24.07], [-6.18, 2.36, 23.72], [-9.02, 5.75, 23.76], [-8.73, 2.31, 24.52], [-11.31, 5.24, 26.23], [-7.21, 2.59, 24.95], [-10.33, 0.47, 25.36], [-7.09, 4.17, 25.35], [-8.97, 5.1, 25.56], [-6.66, 1.87, 26.33], [-4.55, 4.17, 38.97], [-2.8, 1.19, 38.55], [-6.31, 5.68, 36.33], [-4.56, 2.7, 35.87], [-2.8, 0.78, 33.5], [-6.32, 4.25, 33.05], [-4.62, 2.34, 30.49], [-4.55, 5.8, 30.2], [-6.3, 3.89, 27.61], [-4.53, 0.89, 26.97], [-8.08, 4.17, 38.97], [-6.32, 1.19, 38.55], [-9.83, 5.68, 36.33], [-8.08, 2.7, 35.87], [-6.33, 0.78, 33.5], [-9.84, 4.25, 33.05], [-8.04, 2.29, 30.76], [-8.0, 5.73, 30.3], [-9.81, 3.83, 28.26], [-7.98, 0.76, 27.74], [-11.6, 4.17, 38.97], [-9.84, 1.19, 38.55], [-2.79, 5.68, 36.33], [-1.04, 2.7, 35.87], [-9.85, 0.78, 33.5], [-2.79, 4.25, 33.05], [-1.05, 2.29, 30.68], [-11.63, 5.75, 30.32], [-2.79, 3.73, 27.8], [-0.9, 0.85, 27.32]], "relaxed_positions_A": [[-4.95, 5.27, 7.11], [-3.86, 0.52, 7.76], [-4.87, 2.44, 7.62], [-2.0, 6.35, 8.54], [-4.85, 4.02, 8.09], [-0.99, 1.72, 8.79], [-3.57, 4.19, 9.11], [-2.75, 1.09, 9.32], [-6.23, 3.98, 9.09], [-2.2, 5.01, 9.4], [-3.2, 1.4, 10.84], [-4.73, 2.02, 10.82], [-2.31, 5.38, 10.97], [-2.07, 2.47, 11.36], [-3.91, 4.83, 11.81], [-5.84, 2.44, 11.97], [-3.17, 0.18, 11.92], [-5.47, 3.92, 12.48], [-6.55, 5.7, 12.68], [-0.5, 1.28, 13.1], [-2.93, 5.03, 13.6], [-2.16, 0.61, 14.02], [-3.25, 2.39, 14.23], [-5.57, 6.12, 14.69], [-2.94, 3.88, 14.76], [-4.81, 1.47, 14.87], [-1.47, 3.9, 15.47], [-1.08, 0.83, 15.79], [-4.11, 4.26, 15.83], [-5.58, 4.98, 15.85], [-1.39, 1.36, 17.28], [-2.86, 2.08, 17.3], [-5.89, 5.51, 17.34], [-5.5, 2.44, 17.66], [-2.16, 4.87, 18.26], [-4.03, 2.46, 18.37], [-1.4, 0.21, 18.44], [-3.72, 3.95, 18.9], [-4.81, 5.73, 19.11], [-4.04, 1.31, 19.53], [-6.47, 5.06, 20.03], [-0.42, 0.64, 20.45], [-1.44, 2.45, 20.77], [-3.83, 6.17, 21.1], [-1.13, 3.96, 21.25], [-3.04, 1.53, 21.28], [-4.9, 3.81, 21.66], [-4.64, 0.79, 22.15], [-2.32, 4.39, 22.29], [-3.84, 4.96, 22.21], [-4.83, 1.51, 23.57], [-0.92, 2.34, 23.96], [-4.45, 5.4, 23.64], [-3.52, 2.47, 23.71], [-6.4, 5.19, 23.84], [-2.28, 2.66, 24.76], [-4.83, 0.46, 24.78], [-2.3, 4.15, 25.39], [-4.26, 4.94, 25.63], [-2.58, 1.73, 26.08], [-10.23, 5.27, 7.11], [-9.14, 0.52, 7.76], [-10.16, 2.44, 7.62], [-7.29, 6.35, 8.54], [-10.14, 4.02, 8.09], [-6.28, 1.72, 8.79], [-8.86, 4.19, 9.11], [-8.03, 1.09, 9.32], [-11.51, 3.98, 9.09], [-7.48, 5.01, 9.4], [-8.48, 1.4, 10.84], [-10.01, 2.02, 10.82], [-7.59, 5.38, 10.97], [-7.35, 2.47, 11.36], [-9.19, 4.83, 11.81], [-11.12, 2.44, 11.97], [-8.46, 0.18, 11.92], [-10.75, 3.92, 12.48], [-11.83, 5.7, 12.68], [-5.78, 1.28, 13.1], [-8.22, 5.03, 13.6], [-7.45, 0.61, 14.02], [-8.53, 2.39, 14.23], [-10.86, 6.12, 14.69], [-8.22, 3.88, 14.76], [-10.09, 1.47, 14.87], [-6.75, 3.9, 15.47], [-6.37, 0.83, 15.79], [-9.4, 4.26, 15.83], [-10.86, 4.98, 15.85], [-6.68, 1.36, 17.28], [-8.14, 2.08, 17.3], [-11.17, 5.51, 17.34], [-10.78, 2.44, 17.66], [-7.45, 4.87, 18.26], [-9.32, 2.46, 18.37], [-6.68, 0.21, 18.44], [-9.01, 3.95, 18.9], [-10.09, 5.73, 19.11], [-9.32, 1.31, 19.53], [-11.76, 5.06, 20.03], [-5.71, 0.64, 20.45], [-6.88, 2.39, 20.66], [-9.11, 6.16, 21.07], [-6.44, 3.86, 21.11], [-8.41, 1.45, 21.37], [-10.22, 4.0, 21.96], [-9.91, 0.88, 22.42], [-7.52, 4.37, 22.28], [-9.06, 5.11, 22.32], [-10.15, 1.38, 23.95], [-6.24, 2.31, 23.61], [-9.08, 5.77, 23.75], [-8.79, 2.24, 24.32], [-11.33, 5.19, 26.13], [-7.3, 2.51, 24.83], [-10.43, 0.42, 25.22], [-7.2, 4.08, 25.25], [-8.97, 5.1, 25.59], [-6.78, 1.78, 26.19], [-4.57, 4.12, 38.58], [-2.82, 1.14, 38.17], [-6.33, 5.63, 35.95], [-4.58, 2.65, 35.49], [-2.82, 0.73, 33.11], [-6.34, 4.2, 32.66], [-4.62, 2.35, 30.29], [-4.59, 5.79, 29.95], [-6.36, 3.83, 27.45], [-4.61, 0.93, 26.89], [-8.09, 4.12, 38.58], [-6.34, 1.14, 38.17], [-9.85, 5.63, 35.95], [-8.1, 2.65, 35.49], [-6.35, 0.73, 33.11], [-9.86, 4.2, 32.66], [-8.02, 2.24, 30.5], [-7.98, 5.73, 30.01], [-9.85, 3.82, 28.18], [-8.07, 0.74, 27.62], [-11.62, 4.12, 38.58], [-9.86, 1.14, 38.17], [-2.81, 5.63, 35.95], [-1.06, 2.65, 35.49], [-9.87, 0.73, 33.11], [-2.81, 4.2, 32.66], [-1.09, 2.21, 30.41], [-11.69, 5.7, 30.05], [-2.8, 3.64, 27.67], [-0.94, 0.77, 27.18]], "largest_force_eV_per_A": 0.141}, "notes_on_the_results": {"warnings": ["The joined cell has rearranged, moving an atom of Zn in ZnSiO₃ by 1.5 Å, and another search could end elsewhere.", "The crystals have begun to react or mix, and the values include that. These atoms have lost at least half of their shortest bonds to their own crystal, and are bonded to the other: 2 Zn of ZnSiO₃ (from O to Er)."]}, "run_times": ["structure search with the learned potential PET-MAD and D3 (150 atoms): 630 s on 16 vCPUs (AMD EPYC).", "r²SCAN+rVV10 potentials and edges of a bulk crystal in our DFT code (20 atoms): 7 s on 16 vCPUs (AMD EPYC).", "HSE06 band edges of a bulk crystal in our DFT code (20 atoms): 13 s on 16 vCPUs (AMD EPYC).", "r²SCAN+rVV10 relaxation of a slab in our DFT code, 3 runs (30 to 150 atoms): 94 to 1,118 s each on 16 vCPUs (AMD EPYC, Intel Xeon).", "r²SCAN+rVV10 single point of a slab in our DFT code, 3 runs (30 to 150 atoms): 90 to 396 s each on 16 vCPUs (Intel Xeon)."]}